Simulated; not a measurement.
{"formula": "Ra2PmPtO6", "space_group": "Fm-3m", "property": "magnetic ground state among collinear orders", "method": {"name": "r²SCAN", "program": "our DFT code", "known_error": "On oxides and halides that come out as metals without a U in our tests, it told rightly whether a magnet has a net moment or is an antiferromagnet in 25 of 44, and gave moments to 32 of 38 that have no magnetic order."}, "notes": ["The moments are spins alone, and a site's is that within a sphere whose radius is about 0.4 of its atom's shortest bond.", "Nearly all the compounds of Ra from which the hull is built are copies of like elements' compounds, so a missing competing phase is likelier than usual.", "Pm is calculated as trivalent, with its 4f electrons held in the core, so their moment and levels are left out. Its PAW file is pslibrary's, regenerated with an added f projector that was set by agreement with VASP.", "Without a U, r²SCAN can turn an insulating oxide or halide with moments into a metal.", "The runs with spin–orbit coupling and without it were VASP's, in r²SCAN, since our DFT code can't add it with our PAW files that hold 4f electrons in the core.", "r²SCAN can give a metal moments that are too large, or that the real one lacks, and can choose the wrong order."], "caution": "Some of these results are doubtful; see the notes after them.", "values": {"magnetic_order_without_4f_moments": "ferromagnetic", "kind_of_order_is_decided_in_this_method": true, "net_moment_without_4f_moments_μB_per_formula_unit": 1.0, "magnetisation_without_4f_moments_T": 0.074, "site_moments_without_4f_moments_μB": {"Pt": 0.34, "O": 0.09}, "spin_polarisation_at_fermi_level_percent_without_4f_moments": -100, "whole_band_gap_of_the_insulating_spin_eV": 2.85, "list_of_orders": [{"order": "parallel spins", "energy_meV_per_magnetic_atom": 0}, {"order": "spins opposed in 1/4 of the Pt–Pt pairs at 6.06 Å", "energy_meV_per_magnetic_atom": 13.7}, {"order": "spins opposed in half of the Pt–Pt pairs at 6.06 Å", "energy_meV_per_magnetic_atom": 29}, {"order": "spins opposed in 2/3 of the Pt–Pt pairs at 6.06 Å (0.2 μB on Pt)", "energy_meV_per_magnetic_atom": 44}]}, "structure": {"cell": {"a": 8.571}, "sites": [["Ra", "8c", 0.25, 0.25, 0.25], ["Pm", "4a", 0, 0, 0], ["Pt", "4b", 0.5, 0.5, 0.5], ["O", "24e", 0.268, 0, 0]], "relaxed_in": "r²SCAN", "starting_structure": "a guess, made by putting other elements into another crystal's structure, with its cell estimated from like compounds, by learned potentials and a fit to DFT's volumes"}, "ground_state": {"method": "r²SCAN", "program": "our DFT code", "energy_above_hull_meV_per_atom": 0}, "notes_on_the_results": {"notes": ["By their coarse meshes of k-points, the list's energies can be several meV off.", "The polarisation is averaged over about 0.1 eV, and is negative since it favours the minority spin.", "This is the lowest state found from nine collinear starts. The list's distances and energies, per Pt, are from rougher runs with fewer k-points, on the structure relaxed from parallel spins. With the full k-points, and relaxed only where that promised a gain, the best other state of short period (spins opposed in half of the pairs at 6.06 Å) lies 30 meV per Pt higher. An order that turns over less often, as with two layers up and two down, or unevenly, as with one spin in four, lies closer to parallel spins, at +16.2 meV per Pt with the full k-points, but isn't counted as the best other state. The list leaves out the state without moments, which lies at +55.", "The Pt ions lie on a symmetry axis and, by a rough count from the net moment, may have their d level partly filled. Uniform strains that split it led to no clearly lower state, but no run started from a Jahn–Teller distortion that alternates from ion to ion. So r²SCAN could have missed a gap that needs such a distortion, or an order of the orbitals or charges.", "It is a half-metal, with its gap in the majority spin.", "Its bands and formation energy have no values with spin–orbit coupling, since the run with it ended with other moments than the run without, which may or may not be the coupling's doing.", "The sizes of their spin moments in μB with the coupling, and in brackets without it, are: Pt 0.17 (0.34), net 0.48 (1.00) per formula unit.", "The ground state leaves out spin–orbit coupling, which is strong on Pt, and can change or remove the moments, and with them the order and any gap."]}}